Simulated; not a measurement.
{"subject": "a clean grain boundary", "material": "Si (diamond)", "boundary": "Σ33 (714)[11-2] symmetric tilt boundary", "method": "Plane-wave PAW DFT in our DFT code, at 0 K, without vibrations or spin–orbit coupling. The cell is a periodic bicrystal of 176 atoms, with two equivalent boundaries about 15 Å apart. r²SCAN relaxed its atoms (to 0.01 eV/Å, from a shaken start in place of the program's test for saddles) and its third vector, with the other two held at r²SCAN's bulk lattice. The boundary's energy is the bicrystal's excess over the perfect crystal, on the same k-points in the plane. The work of separation is the energy to part one boundary into two faces in the same repeat, so it has no plastic work and no larger reconstruction. The faces are as the cut leaves them, and may keep part of the boundary. r²SCAN relaxed the faces on a coarser mesh, and their energy is on the bicrystal's. The values in HSE06 and PBEsol are single points on r²SCAN's structures, scaled evenly to each method's own bulk volume. The bicrystal's mesh has 4 k-points (3 in HSE06), a Gaussian smearing of 0.01 eV is extrapolated to none, and the smooth cutoff's middle is 450 eV in r²SCAN, 300 eV in HSE06 and 450 eV in PBEsol. The search for lower electronic states was on for these energies.", "search": "Potentials only proposed the structures. 5,144 trials, many with annealing, varied the grains' slide and the boundary's number of atoms, in one coincidence cell alone. Most ran on Tersoff's and Kumagai's potentials for silicon, scaled to this lattice, and the learned potential PET-MAD ranked the best. The first two searches, which were independent, did not end on the same energy. r²SCAN relaxed 3 candidates, and this is the lowest that ended soundly, or the simplest within 0.003 J/m² plus 0.7% of it. The cut is the weakest that the potential found among 119 flat and wavy ones, with the two weakest compared in r²SCAN.", "lab_check": "Our energies of semiconductors' boundaries have no lab check, as we found no usable measurement in Si or Ge.", "our_tests": "These are of samples from all our crystals. Of 62 boundaries searched again, about three times as long and from other seeds, 4 fell by 3 to 5% in energy and no other by over 1%. In 30, grains 1.7 times as thick changed the energy by 1.3% on average (at most 6.5%), and the excess volume by 0.03 Å (10% of its mean). Relaxing 13 again, with no symmetry and the program's own tolerances and test for saddles, left 12 within 0.5%, while one grain of the other transformed. On six, VASP's r²SCAN was within 3% of our DFT code's in the work of separation, and in the energy within 4%, or 0.003 J/m² for a twin of 0.02.", "doubts": ["Its work of separation is an upper bound, as a larger repeat or a further search may find a weaker cut.", "Some of these results are doubtful; see the notes after them."], "geometry": {"relation": "The upper grain is the lower one turned by 180° about the boundary's normal.", "disorientation_deg": 33.6, "lower_grain's_directions": {"x": "[11-2]", "y": "[-131]"}, "r²SCAN_lattice_constants_A": [5.444, 5.444, 5.444], "in_series": ["symmetric tilt about [11-2], at 117.0° (the tilt angle, which is 0° on (1-10))"]}, "boundary_energy_J_m2": {"r²SCAN": 0.602, "HSE06": 0.596, "PBEsol": 0.512}, "work_of_separation_J_m2": {"r²SCAN": 2.76, "HSE06": 2.8, "PBEsol": 2.61}, "agreement": "The methods agree on the sign of the boundary's energy, and span 15% of r²SCAN's value. The methods agree on the sign of the work of separation, and span 7% of r²SCAN's value.", "r²SCAN_plain_faces": {"about": "r²SCAN relaxed the perfect crystal's slab, 14 Å thick or more and in its smallest repeat, at the flat cut on this plane that the potential found weakest. Where the grains' planes differ, it's the mean of their two slabs. The work to those faces is the work of that cleaving less the boundary's energy.", "work_of_cleaving_the_perfect_crystal_J_m2": 3.29, "work_of_separation_to_those_faces_J_m2": 2.69}, "r²SCAN_form": {"about": "A bond joins atoms within 2.95 Å. An atom is disturbed if its nearest shells, of twelve or more atoms, lie, as a root mean square, over a tenth of the shortest bond from their places in either grain. A hole's radius is the distance from its middle to the nearest nucleus. Counts are for one boundary.", "excess_volume_A3_per_A2": 0.06, "repeat_in_coincidence_cells": 1, "repeat's_area_A2": 120.4, "the_boundary's_plane_is": "no mirror or glide plane", "disturbed_atoms_per_nm2": 34.1, "net_bonds_missing_per_nm2": 0.0, "bonds_cut_in_separation_per_nm2": 11.6, "shortest_distances_A": {"bicrystal": {"Si–Si": 2.28}, "bulk": {"Si–Si": 2.36}}, "roomiest_hole's_radius_A": {"bicrystal": 2.77, "bulk": 2.36}}, "r²SCAN_sites": {"about": "The 12 most disturbed of the boundary's unlike sites, and then the bulk's.", "columns": ["element", "height_over_the_boundary_A", "in_each_repeat", "bonds", "shortest_bond_A", "mean_bond_A", "voronoi_volume_A3"], "rows": [["Si", 0.24, 1, 4, 2.28, 2.32, 19.4], ["Si", 0.31, 1, 4, 2.38, 2.42, 22.0], ["Si", 0.27, 1, 4, 2.33, 2.37, 20.9], ["Si", -0.48, 1, 4, 2.38, 2.43, 22.4], ["Si", -0.48, 1, 4, 2.35, 2.38, 21.1], ["Si", -0.48, 1, 4, 2.29, 2.33, 19.3], ["Si", 0.57, 1, 4, 2.34, 2.37, 21.1], ["Si", 0.55, 1, 4, 2.3, 2.34, 20.0], ["Si", 1.07, 1, 4, 2.33, 2.36, 20.3], ["Si", -1.58, 1, 4, 2.32, 2.33, 20.3], ["Si", 1.4, 1, 4, 2.33, 2.38, 21.2], ["Si", 1.15, 1, 4, 2.35, 2.37, 20.6], ["Si", "bulk", null, 4, 2.36, 2.36, 20.2]]}, "band_edges_eV": {"about": "The bicrystal's levels are of its sampled k-points alone, which can miss their extremes by tenths of an eV, and a level within about 0.05 eV of an edge can't be told from it. The grains' edges are the perfect crystal's, aligned by the potentials at the atoms in their middles, and where the grains differ, the edge nearer to midgap is taken, and their offset alone narrows the cell's gap. A level beyond its edge, or a gap wider than the crystal's, comes from that sampling or the thin grains, and means only that no level was found in the gap there.", "r²SCAN": {"gap": 1.01, "the_perfect_crystal's_gap": 0.8, "highest_filled_level_over_the_valence_edge": -0.04, "lowest_empty_level_over_the_conduction_edge": 0.17}, "HSE06": {"gap": 1.42, "the_perfect_crystal's_gap": 1.14, "highest_filled_level_over_the_valence_edge": -0.04, "lowest_empty_level_over_the_conduction_edge": 0.25}, "PBEsol": {"gap": 0.71, "the_perfect_crystal's_gap": 0.5, "highest_filled_level_over_the_valence_edge": -0.04, "lowest_empty_level_over_the_conduction_edge": 0.17}}, "r²SCAN_other_forms": [{"repeat_in_coincidence_cells": 1, "boundary_energy_J_m2": 0.704, "excess_volume_A3_per_A2": 0.0}, {"repeat_in_coincidence_cells": 1, "boundary_energy_J_m2": 0.718, "excess_volume_A3_per_A2": 0.04}], "r²SCAN_structure": {"about": "The relaxed bicrystal, in Cartesian Å. One boundary lies at z = 14.81, and the other at about 0.", "cell": [[6.668, 0.0, 0.0], [0.0, 18.057, 0.0], [0.0, 0.0, 29.617]], "atoms": ["Si 1.55 6.30 0.24", "Si 2.62 17.94 0.27", "Si 3.69 11.21 0.31", "Si 1.97 4.00 0.55", "Si 3.04 15.59 0.57", "Si 4.21 8.96 1.07", "Si 4.22 4.25 1.13", "Si 5.32 15.79 1.15", "Si 5.32 2.24 1.38", "Si 6.40 13.72 1.40", "Si 6.48 9.32 1.40", "Si 0.82 2.75 2.11", "Si 0.90 7.40 2.13", "Si 1.92 14.25 2.14", "Si 2.02 0.78 2.34", "Si 3.11 12.23 2.39", "Si 3.11 7.79 2.80", "Si 4.20 5.68 3.02", "Si 4.23 1.10 3.08", "Si 5.31 12.63 3.17", "Si 5.33 17.07 3.19", "Si 6.45 10.59 3.42", "Si 6.41 6.08 3.70", "Si 0.87 17.51 3.90", "Si 0.85 4.03 4.07", "Si 2.00 11.00 4.12", "Si 1.96 15.45 4.19", "Si 3.10 4.43 4.70", "Si 3.10 9.00 4.74", "Si 4.19 15.87 4.87", "Si 4.23 2.39 5.05", "Si 5.37 9.37 5.19", "Si 5.33 13.84 5.19", "Si 6.42 7.31 5.69", "Si 6.44 2.79 5.75", "Si 0.87 14.26 5.90", "Si 0.88 0.72 5.94", "Si 2.00 12.21 6.16", "Si 1.97 7.71 6.37", "Si 3.09 1.15 6.67", "Si 3.09 5.67 6.72", "Si 4.23 12.61 6.85", "Si 4.20 17.14 6.89", "Si 5.36 10.57 7.19", "Si 5.32 6.08 7.38", "Si 6.42 17.55 7.59", "Si 6.44 4.04 7.76", "Si 0.90 10.96 7.84", "Si 0.87 15.50 7.91", "Si 1.97 8.91 8.36", "Si 2.00 4.45 8.43", "Si 3.09 15.92 8.57", "Si 3.11 2.40 8.69", "Si 4.23 13.87 8.84", "Si 4.24 9.31 8.85", "Si 5.32 7.29 9.41", "Si 5.32 2.84 9.45", "Si 6.42 0.77 9.59", "Si 6.44 14.25 9.59", "Si 0.90 12.18 9.82", "Si 0.88 7.68 10.09", "Si 1.95 1.16 10.30", "Si 3.11 12.60 10.44", "Si 2.01 5.65 10.48", "Si 3.09 17.17 10.58", "Si 4.26 10.57 10.79", "Si 4.23 6.11 11.17", "Si 5.32 17.56 11.22", "Si 6.49 10.87 11.45", "Si 5.34 4.07 11.53", "Si 6.45 15.57 11.57", "Si 0.91 8.89 12.12", "Si 0.92 4.47 12.24", "Si 2.01 15.94 12.27", "Si 1.95 2.33 12.34", "Si 3.07 13.85 12.38", "Si 3.20 9.36 12.48", "Si 4.15 2.70 13.06", "Si 5.24 14.26 13.08", "Si 4.27 7.39 13.19", "Si 5.33 0.69 13.22", "Si 6.43 12.28 13.26", "Si 6.46 7.78 13.98", "Si 0.82 1.08 13.99", "Si 1.90 12.65 14.00", "Si 2.01 17.14 14.32", "Si 3.13 10.72 14.33", "Si 0.94 5.73 14.33", "Si 5.12 11.76 15.05", "Si 4.04 0.12 15.08", "Si 2.98 6.85 15.11", "Si 4.70 14.06 15.36", "Si 3.63 2.47 15.38", "Si 2.46 9.10 15.88", "Si 2.45 13.80 15.94", "Si 1.35 2.27 15.96", "Si 1.34 15.82 16.19", "Si 0.27 4.34 16.20", "Si 0.19 8.74 16.21", "Si 5.85 15.30 16.92", "Si 5.77 10.66 16.94", "Si 4.75 3.81 16.94", "Si 4.65 17.28 17.15", "Si 3.55 5.83 17.20", "Si 3.56 10.27 17.60", "Si 2.47 12.38 17.83", "Si 2.44 16.96 17.89", "Si 1.36 5.42 17.98", "Si 1.34 0.99 18.00", "Si 0.22 7.47 18.23", "Si 0.25 11.98 18.51", "Si 5.80 0.54 18.71", "Si 5.82 14.03 18.88", "Si 4.66 7.06 18.93", "Si 4.71 2.61 19.00", "Si 3.57 13.63 19.51", "Si 3.56 9.06 19.55", "Si 2.47 2.19 19.68", "Si 2.44 15.67 19.85", "Si 1.29 8.69 20.00", "Si 1.34 4.22 20.00", "Si 0.25 10.74 20.49", "Si 0.23 15.26 20.56", "Si 5.80 3.80 20.71", "Si 5.78 17.34 20.74", "Si 4.66 5.85 20.97", "Si 4.70 10.35 21.17", "Si 3.57 16.91 21.48", "Si 3.57 12.39 21.53", "Si 2.44 5.44 21.66", "Si 2.47 0.92 21.70", "Si 1.31 7.49 22.00", "Si 1.35 11.98 22.19", "Si 0.25 0.50 22.40", "Si 0.23 14.02 22.57", "Si 5.76 7.10 22.65", "Si 5.80 2.56 22.72", "Si 4.70 9.14 23.17", "Si 4.67 13.61 23.23", "Si 3.57 2.14 23.38", "Si 3.56 15.66 23.50", "Si 2.44 4.19 23.65", "Si 2.43 8.75 23.66", "Si 1.35 10.77 24.22", "Si 1.35 15.21 24.26", "Si 0.23 3.80 24.40", "Si 0.25 17.29 24.40", "Si 5.77 5.88 24.62", "Si 5.79 10.38 24.90", "Si 4.72 16.90 25.11", "Si 3.56 5.46 25.25", "Si 4.66 12.40 25.29", "Si 3.58 0.89 25.39", "Si 2.41 7.49 25.60", "Si 2.44 11.95 25.98", "Si 1.35 0.50 26.03", "Si 0.18 7.18 26.26", "Si 1.33 13.98 26.34", "Si 0.22 2.49 26.38", "Si 5.76 9.17 26.93", "Si 5.75 13.58 27.05", "Si 4.66 2.12 27.07", "Si 4.72 15.73 27.15", "Si 3.60 4.21 27.19", "Si 3.47 8.69 27.29", "Si 2.52 15.35 27.87", "Si 1.43 3.79 27.89", "Si 2.40 10.67 28.00", "Si 1.34 17.37 28.03", "Si 0.24 5.78 28.06", "Si 0.21 10.28 28.79", "Si 5.85 16.98 28.80", "Si 4.77 5.41 28.81", "Si 4.66 0.92 29.13", "Si 3.54 7.34 29.14", "Si 5.73 12.33 29.14"]}, "notes_on_the_results": {"doubts": ["The grains are distorted even in their middles (an atom's neighbours lie up to 0.14 Å from their places), so the two boundaries interact. ", "Its other forms may differ from it only in their grains' thickness.", "In r²SCAN, HSE06 and PBEsol the cleaved cell is spin-polarised."]}, "run_times": ["search for the boundary's low forms, on Tersoff's potential for silicon (in LAMMPS) and the learned potential PET-MAD, 2 runs: 1,041 to 1,810 s each on 16 vCPUs (AMD EPYC, Intel Xeon).", "search for the boundary's low forms, on Kumagai's potential for silicon (in LAMMPS) and the learned potential PET-MAD, 2 runs: 1,645 to 2,481 s each on 16 vCPUs (AMD EPYC).", "r²SCAN relaxation of the bulk, in our DFT code (2 atoms): 4 s on 16 vCPUs (AMD EPYC).", "r²SCAN relaxation of one form of the boundary, with single points of it and of the perfect crystal, in our DFT code, 3 runs (176 to 184 atoms): 132 to 582 s each on 16 vCPUs (AMD EPYC, Intel Xeon).", "r²SCAN single points of the bicrystal and the perfect crystal, in our DFT code, 3 runs (176 to 184 atoms): 91 to 168 s each on 32 vCPUs (AMD EPYC 9755, Intel Xeon).", "search for the weakest cut, on the learned potential PET-MAD (176 atoms): 201 s on 16 vCPUs (AMD EPYC).", "r²SCAN relaxation and single point of the cleaved cell, in our DFT code, 2 runs (176 atoms): 323 to 1,031 s each on 32 vCPUs (AMD EPYC, Intel Xeon).", "HSE06 relaxation of the bulk, in our DFT code (2 atoms): 17 s on 16 vCPUs (AMD EPYC).", "HSE06 single points of the bicrystal and the perfect crystal, in our DFT code (176 atoms): 35 s on one H100.", "HSE06 single point of the cleaved cell, in our DFT code (176 atoms): 37 s on one H100.", "PBEsol relaxation of the bulk, in our DFT code (2 atoms): 4 s on 16 vCPUs (AMD EPYC).", "PBEsol single points of the bicrystal and the perfect crystal, in our DFT code (176 atoms): 88 s on 16 vCPUs (AMD EPYC).", "PBEsol single point of the cleaved cell, in our DFT code (176 atoms): 376 s on 32 vCPUs (AMD EPYC 9755).", "search for the perfect crystal's weakest flat cut, on the learned potential PET-MAD (84 atoms): 48 s on 8 vCPUs (AMD EPYC).", "r²SCAN relaxation and single point of the cleaved cell, in our DFT code (84 atoms): 806 s on 16 vCPUs (Intel Xeon)."]}